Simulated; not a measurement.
{"property": "energy of a planar fault", "host": "W", "host_structure": "bcc", "fault": "coherent twin boundary on (1 1 2)", "series": ["The coherent twin boundary on (1 1 2) in bcc crystals", "Planar faults in bcc W"], "definition": "The energy is the excess over the perfect crystal, for each unit of the fault's area. The crystal is mirrored across the boundary.", "method": "r²SCAN, with plane waves and PAW, in a periodic cell of 28 atoms with no vacuum, and two boundaries in its 36 Å. The learned potential PET-MAD relaxed 28 shaken starts, of which 20 covered the two sides' translations, and 4 in cells doubled in the plane. r²SCAN relaxed the ideal structure, the potential's lowest and a shake of the best, with the atoms and the cell's third vector free. No atom was added or removed. The plane waves faded out smoothly about a cutoff of 330 eV, with Gaussian smearing of 0.2 eV, and energies are taken to zero width. It was relaxed on 15×9×1 k-points, and its energy is on 30×18×3. The DFT code's search for lower electronic states ran on each final structure, and included magnetic ones. PBEsol, RPBE and LDA repeated it as single points on r²SCAN's structures, at 330, 330 and 330 eV. The structures were scaled by 0.995 for PBEsol, 1.009 for RPBE and 0.989 for LDA, which brings the pure host to that functional's own volume. There is no spin–orbit coupling, and no vibration or temperature. Neighbours are listed out to 3.35 Å, or to 1.22 times the nearest one's distance if that is more.", "known_errors": "Boundaries of this sort haven't been checked against measurements. Cells half as long again moved 14 faults' energies by 1.2 mJ/m² (0.5%) on average, and at most by 9 (2.5%). A search with about three times the starts changed none of 19 boundaries drawn at random. A metal's expansion is an estimate, corrected by the finer mesh's stress and a guessed stiffness, and can differ by 0.05 Å from its relaxed structure's.", "fault_energy_mJ_per_m2": {"r2SCAN": 827, "PBEsol": 741, "RPBE": 704, "LDA": 731}, "agreement": "The methods agree on the sign. They span 123, or 16% of their mean size.", "at_the_fault_r2SCAN": {"energy_for_each_cell_of_the_plane_meV": 634.7, "area_of_that_cell_ang2": 12.3, "on_the_coarser_mesh_mJ_per_m2": 826, "expansion_along_the_normal_ang": 0.09, "nearest_inequivalent_atoms": [{"element": "W", "height_ang": -5.22, "neighbours_ang": "3 W at 2.740, 4 W at 2.745, 1 W at 2.749, 6 W at 3.170", "bader_charge_e": 0.0}, {"element": "W", "height_ang": -3.94, "neighbours_ang": "1 W at 2.721, 3 W at 2.740, 2 W at 2.744, 2 W at 2.752, 1 W at 3.154, 1 W at 3.160, 4 W at 3.167", "bader_charge_e": 0.02}, {"element": "W", "height_ang": -2.63, "neighbours_ang": "2 W at 2.729, 3 W at 2.743, 2 W at 2.752, 1 W at 2.785, 4 W at 3.163, 1 W at 3.172, 1 W at 3.215", "bader_charge_e": 0.0}, {"element": "W", "height_ang": -1.37, "neighbours_ang": "1 W at 2.721, 2 W at 2.729, 3 W at 2.743, 2 W at 2.788, 1 W at 3.154, 2 W at 3.161, 2 W at 3.190", "bader_charge_e": -0.02}, {"element": "W", "height_ang": 0.0, "neighbours_ang": "2 W at 2.744, 6 W at 2.787, 4 W at 3.190, 2 W at 3.215", "bader_charge_e": 0.02}]}, "starts_on_the_coarser_mesh_r2SCAN": [{"start": "the ideal structure", "atoms": 28, "energy_mJ_per_m2": 826, "sideways_move_from_the_ideal_ang": 0.0, "ended": "as the one given"}, {"start": "the ideal structure", "atoms": 28, "energy_mJ_per_m2": 826, "sideways_move_from_the_ideal_ang": 0.0}, {"start": "the potential's lowest", "atoms": 28, "energy_mJ_per_m2": 826, "sideways_move_from_the_ideal_ang": 0.0}, {"start": "the potential's lowest", "atoms": 28, "energy_mJ_per_m2": 848, "sideways_move_from_the_ideal_ang": 0.92}, {"start": "a shake of the best", "atoms": 28, "energy_mJ_per_m2": 826, "sideways_move_from_the_ideal_ang": 0.01}], "perfect_crystal_r2SCAN": {"space_group": "Im-3m (229)", "unstrained_cell_to_which_the_indices_refer": {"a_ang": 3.169, "b_ang": 3.169, "c_ang": 3.169, "alpha": 90.0, "beta": 90.0, "gamma": 90.0}, "bulk_modulus_at_fixed_shape_and_sites_GPa": 319, "atoms": [{"element": "W", "neighbours_ang": "8 W at 2.744, 6 W at 3.169", "bader_charge_e": 0.0}]}, "structure_r2SCAN": {"space_group": "Pmma (51)", "cell_ang": [[2.744, 0.0, 0.0], [0.0, 4.482, 0.0], [0.0, 0.0, 36.425]], "atoms_ang": ["W 1.830 0.000 -0.084", "W 0.915 2.241 1.211", "W 0.002 0.000 2.504", "W 1.834 2.241 3.802", "W 0.925 0.000 5.087", "W -0.002 2.241 6.388", "W 1.834 0.000 7.652", "W 0.899 2.241 9.022", "W 1.834 0.000 10.393", "W -0.002 2.241 11.657", "W 0.925 0.000 12.958", "W 1.834 2.241 14.243", "W 0.002 0.000 15.540", "W 0.915 2.241 16.834", "W 1.830 0.000 18.128", "W 0.000 2.241 19.423", "W 0.912 0.000 20.717", "W 1.825 2.241 22.014", "W -0.010 0.000 23.299", "W 0.917 2.241 24.600", "W 1.826 0.000 25.864", "W 0.016 2.241 27.235", "W 1.826 0.000 28.605", "W 0.917 2.241 29.869", "W -0.010 0.000 31.170", "W 1.825 2.241 32.455", "W 0.912 0.000 33.753", "W 0.000 2.241 35.046"]}, "run_times": ["r²SCAN relaxation of the perfect crystal, in the DFT code (1 atoms): 11 s on 8 vCPUs (AMD EPYC).", "a search of a boundary's structures on the learned potential PET-MAD (28 atoms): 39 s on 16 vCPUs (Intel Xeon).", "r²SCAN relaxation of a fault, with single points of it and of the perfect crystal, in the DFT code (28 atoms): 978 s on 16 vCPUs (AMD EPYC).", "PBEsol search for the perfect crystal's volume, in the DFT code (1 atoms): 5 s on 8 vCPUs (AMD EPYC).", "PBEsol single points on r²SCAN's structures, in the DFT code (28 atoms): 274 s on 16 vCPUs (AMD EPYC).", "RPBE search for the perfect crystal's volume, in the DFT code (1 atoms): 5 s on 8 vCPUs (AMD EPYC).", "RPBE single points on r²SCAN's structures, in the DFT code (28 atoms): 299 s on 16 vCPUs (AMD EPYC).", "LDA search for the perfect crystal's volume, in the DFT code (1 atoms): 5 s on 8 vCPUs (AMD EPYC).", "LDA single points on r²SCAN's structures, in the DFT code (28 atoms): 299 s on 16 vCPUs (AMD EPYC)."]}